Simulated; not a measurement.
{"formula": "RaCeO3", "space_group": "Imma", "property": "orbital make-up of the electronic states", "method": {"name": "r²SCAN, with Löwdin's projections of the states", "program": "our DFT code", "known_error": "In our tests on 61 crystals, our DFT code and VASP agreed within 0.05 eV on a centre and 1 point on a share nine times in ten, but another choice of orbitals often changes a share by 10 to 60% of itself, and typically moves a centre by 0.1 eV, or by 0.3 for an early metal's d and 0.7 for a metal's p."}, "notes": ["Our DFT code projects the states on free atoms' orbitals, made orthogonal by Löwdin's method, and our own script averages over energy, so counts and shares are approximate.", "A shell's centre is the mean energy of the middle 80% of its filled states, over all its element's atoms, and its marks are the means around their 10% and 90% points. Its count includes its share of the bonds, so a formally empty shell has one too.", "What a shell has below the lowest energy that is counted, as in the 2s bands of N, O and F, is left out, so its count can be short.", "Energies are from the valence-band top, and states are counted down to −12 eV. A shell may have gaps between its marks, so its centre is a mean and needn't be a level. Weight in a distant band can pull a mark far out, and the centre too.", "The shares of the highest filled and the lowest empty state are means over any states that are degenerate with them. Those within 0.3 eV can differ, since a flatter band nearby can outweigh that state.", "The rest of the states lies in shells that aren't named, such as most elements' outer s, or in no orbital, as between the atoms. Most metals' empty p shells aren't projected on, so their neighbours' counts and shares take in part of that weight.", "The empty d shell of Ra is projected on for the shares, and not for the counts.", "The d shells of Ra and Ce are wide enough to take in part of the neighbours' states, so their weight in the filled states can be too high.", "These states are calculated without spin–orbit coupling, which would split Ce 4f.", "The remaining notes are on the crystal's structure and ground state.", "Nearly all the compounds of Ra from which the hull is built are copies of like elements' compounds, so a missing competing phase is likelier than usual.", "The gap in r²SCAN is typically 20 to 30% too narrow, by our tests.", "With spin–orbit coupling a gap in r²SCAN is usually too narrow, so it needn't be nearer the real one than the gap without."], "structure": {"cell": {"a": 6.295, "b": 8.888, "c": 6.346}, "sites": [["Ra", "4e", 0, 0.25, 0.4957], ["Ce", "4a", 0, 0, 0], ["O", "4e", 0, 0.25, 0.9398], ["O", "8g", 0.25, 0.0327, 0.25]], "relaxed_in": "r²SCAN", "starting_structure": "a guess, made by putting other elements into another crystal's structure, with its cell estimated from like compounds, by learned potentials and a fit to DFT's volumes"}, "values": {"filled_shells": {"Ce 5d": {"electrons_per_atom": 1.6, "centre_eV": -2.24, "lower_mark_eV": -4.7, "upper_mark_eV": -1.4}, "Ce 4f": {"electrons_per_atom": 0.9, "centre_eV": -0.96, "lower_mark_eV": -1.9, "upper_mark_eV": -0.2}, "O 2p": {"electrons_per_atom": 4.9, "centre_eV": -1.38, "lower_mark_eV": -2.6, "upper_mark_eV": -0.4}}, "shares_within_0.3_eV_of_the_valence_band_top_percent": {"O 2p": 73, "Ce 4f": 16, "Ra 6d": 1, "Ce 5d": 1, "the rest": 9}, "shares_within_0.3_eV_of_the_conduction_band_bottom_percent": {"Ce 4f": 98, "O 2p": 1}, "shares_of_the_highest_filled_state_percent": {"O 2p": 78, "Ce 4f": 10, "Ra 6d": 1, "the rest": 11}, "shares_of_the_lowest_empty_state_percent": {"Ce 4f": 99, "the rest": 1}}, "ground_state": {"method": "r²SCAN", "program": "our DFT code", "energy_above_hull_meV_per_atom": 0, "magnetic_order": "none"}, "run_times": {"this_property": ["Our DFT code, r²SCAN single point with density of states, 2 runs (10 atoms, 5×5×5 k-mesh, 11×11×11 k-mesh for the density of states): 30 to 38 s each on 16 vCPUs (Intel Xeon).", "Of these, the runs added for the analysis of the shells (methods run: r²SCAN) used 8.0 vCPU-minutes.", "Of these, the runs added for the analysis of the band edges (methods run: r²SCAN) used 10 vCPU-minutes.", "A calculation may also rest on runs that weren't added for it."]}}